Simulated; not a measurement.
{"property": "energy of slip along a plane", "host": "NiSi2", "host_structure": "fluorite-type", "slip": "slip by [1 0 0] on (0 0 1)", "condition": "+3% of normal strain", "series": ["The slip by [1 0 0] on (0 0 1) in fluorite-type NiSi2, by normal strain"], "definition": "It's the generalised stacking-fault energy: the excess over the perfect crystal, for each unit of area, as the crystal above a plane slips on that below. Its highest value is the unstable fault energy, and isn't a dislocation's Peierls barrier. On the straight path the atoms and the cell relax only along the normal. Its second half mirrors its first. On the free path they also relax sideways, at right angles to the vector. No atom relaxes along the vector, and the plane keeps its smallest cell, so a lower route may exist. Where the plane has unlike gaps between its layers of atoms, the curve is for one of them, which the structure shows. The strain lies along the normal, with the plane's lattice held. Every functional's energy is at r²SCAN's constant normal stress, and counts the work done against that, which is most of the strain's effect, so their agreement on it says little.", "method": "r²SCAN, with plane waves and PAW, in a leaning periodic cell of 24 atoms with no vacuum, and one slip plane in its 22 Å. The learned potential PET-MAD mapped 187 shifts, up to 1.9 Å to either side of the straight path, in the unstrained neutral crystal. Its lowest route gave the free path's starts. The plane waves faded out smoothly about a cutoff of 480 eV, with Gaussian smearing of 0.2 eV, and energies are taken to zero width. It was relaxed on 9×9×2 k-points, and its energy is on 15×15×2. The DFT code's search for lower electronic states ran on each final structure, and included magnetic ones. PBEsol, RPBE and LDA repeated the highest points as single points on r²SCAN's structures, at 360, 360 and 360 eV. The structures were scaled by 1.001 for PBEsol, 1.017 for RPBE and 0.993 for LDA, which brings the pure host to that functional's own volume. There is no spin–orbit coupling, and no vibration or temperature. Neighbours are listed out to 2.85 Å, or to 1.22 times the nearest one's distance if that is more.", "known_errors": "The energy of slip hasn't been checked against measurements. Cells half as long again moved six curves' tops by 0.3% on average. A search on a wider grid, with about four times the points, found no lower unbroken path for any of 20 curves drawn at random. The effect of strain or of carriers hasn't been checked against measurements.", "geometry_r2SCAN": {"vector_in_the_printed_cells_ang": [3.809, 3.809, 0.0], "its_length_ang": 5.386, "gap_between_the_atomic_planes_ang": 1.387}, "straight_path": {"highest_energy_mJ_per_m2": {"r2SCAN": 1605, "PBEsol": 1471, "RPBE": 1317, "LDA": 1521}, "its_share_of_the_vector": 0.42, "steepest_slope_r2SCAN_GPa": 14.32, "curve_r2SCAN": {"share_of_the_vector": [0.062, 0.125, 0.188, 0.25, 0.312, 0.375, 0.42, 0.438, 0.5], "energy_mJ_per_m2": [299, 744, 1009, 1176, 1345, 1523, 1605, 1600, 1424], "restoring_stress_GPa": [14.27, 10.65, 5.52, 4.65, 5.29, 4.87, 0.61, -5.09, 0.0], "expansion_along_the_normal_ang": [0.08, 0.26, 0.4, 0.46, 0.49, 0.47, 0.26, -0.07], "shortest_distance_across_the_plane_ang": ["Ni–Si 2.25", "Ni–Si 2.28", "Ni–Si 2.34", "Ni–Si 2.37", "Ni–Si 2.41", "Ni–Si 2.44", "Ni–Si 2.38", "Ni–Si 2.29", "Ni–Si 2.34"]}, "at_the_highest_point_r2SCAN": {"on_the_coarser_mesh_mJ_per_m2": 1597, "nearest_inequivalent_atoms": [{"element": "Ni", "height_ang": -3.56, "neighbours_ang": "4 Si at 2.338, 4 Si at 2.369", "bader_charge_e": -0.92}, {"element": "Si", "height_ang": -2.15, "neighbours_ang": "2 Ni at 2.299, 2 Ni at 2.369, 4 Si at 2.693, 1 Si at 2.765", "bader_charge_e": 0.52}, {"element": "Ni", "height_ang": -0.87, "neighbours_ang": "4 Si at 2.299, 2 Si at 2.376, 2 Si at 2.823", "bader_charge_e": -0.66}, {"element": "Si", "height_ang": 0.87, "neighbours_ang": "1 Ni at 2.376, 2 Ni at 2.425, 4 Si at 2.693, 1 Ni at 2.823, 1 Si at 2.841", "bader_charge_e": 0.14}, {"element": "Ni", "height_ang": 2.37, "neighbours_ang": "4 Si at 2.328, 4 Si at 2.425", "bader_charge_e": -0.71}, {"element": "Si", "height_ang": 3.71, "neighbours_ang": "2 Ni at 2.328, 2 Ni at 2.355, 4 Si at 2.693, 1 Si at 2.756, 1 Si at 2.841", "bader_charge_e": 0.48}], "cell_ang": [[3.809, 0.0, 0.0], [0.0, 3.809, 0.0], [1.6, 1.6, 22.448]], "atoms_ang": ["Si 3.809 1.904 0.591", "Si 1.904 3.809 0.591", "Ni 1.904 1.904 1.977", "Si 1.904 3.809 3.360", "Si 3.809 1.904 3.360", "Ni 3.809 3.809 4.737", "Si 3.809 1.904 6.120", "Si 1.904 3.809 6.120", "Ni 1.904 1.904 7.476", "Si 1.904 3.809 8.885", "Si 3.809 1.904 8.885", "Ni 3.809 3.809 10.172", "Si 1.600 3.504 11.903", "Si 3.504 1.600 11.903", "Ni 3.504 3.504 13.405", "Si 3.504 1.600 14.744", "Si 1.600 3.504 14.744", "Ni 1.600 1.600 16.129", "Si 1.600 3.504 17.500", "Si 3.504 1.600 17.500", "Ni 3.504 3.504 18.883", "Si 3.504 1.600 20.267", "Si 1.600 3.504 20.267", "Ni 1.600 1.600 21.654"]}}, "free_path": {"highest_energy_mJ_per_m2": {"r2SCAN": 1507, "PBEsol": 1405, "RPBE": 1231, "LDA": 1450}, "agreement": "The methods agree on the sign. They span 276, or 20% of their mean size.", "its_share_of_the_vector": 0.38, "curve_r2SCAN": {"share_of_the_vector": [0.062, 0.125, 0.188, 0.25, 0.312, 0.375, 0.438, 0.5, 0.562, 0.625, 0.688, 0.75, 0.812, 0.875, 0.938], "energy_mJ_per_m2": [264, 702, 993, 1170, 1340, 1507, 1429, 1432, 1429, 1507, 1340, 1170, 993, 702, 264], "restoring_stress_GPa": [13.15, 11.1, 6.03, 4.75, 5.25, 3.96, -2.89, -0.02, 2.94, -3.96, -5.26, -4.77, -6.1, -11.1, -13.18], "expansion_along_the_normal_ang": [0.05, 0.21, 0.37, 0.45, 0.47, 0.38, -0.08, -0.07, -0.08, 0.38, 0.47, 0.45, 0.37, 0.22, 0.05], "move_to_the_side_ang": [0.0, 0.0, 0.0, 0.0, 0.0, 0.0, 0.0, 0.0, 0.0, 0.0, 0.0, 0.0, 0.0, 0.0, 0.0], "shortest_distance_across_the_plane_ang": ["Ni–Si 2.27", "Ni–Si 2.28", "Ni–Si 2.34", "Ni–Si 2.38", "Ni–Si 2.41", "Ni–Si 2.40", "Ni–Si 2.27", "Ni–Si 2.34", "Ni–Si 2.27", "Ni–Si 2.40", "Ni–Si 2.41", "Ni–Si 2.37", "Ni–Si 2.34", "Ni–Si 2.28", "Ni–Si 2.27"]}, "at_the_highest_point_r2SCAN": {"on_the_coarser_mesh_mJ_per_m2": 1552, "nearest_inequivalent_atoms": [{"element": "Ni", "height_ang": -3.62, "neighbours_ang": "4 Si at 2.331, 2 Si at 2.376, 2 Si at 2.385", "bader_charge_e": -0.92}, {"element": "Si", "height_ang": -2.19, "neighbours_ang": "1 Ni at 2.292, 1 Ni at 2.300, 1 Ni at 2.376, 1 Ni at 2.385, 1 Si at 2.678, 2 Si at 2.693, 1 Si at 2.708, 1 Si at 2.772", "bader_charge_e": 0.51}, {"element": "Ni", "height_ang": -0.91, "neighbours_ang": "2 Si at 2.292, 2 Si at 2.300, 2 Si at 2.405", "bader_charge_e": -0.62}, {"element": "Si", "height_ang": 0.91, "neighbours_ang": "2 Ni at 2.403, 1 Ni at 2.479, 1 Si at 2.554, 2 Si at 2.697, 1 Si at 2.832, 1 Si at 2.859", "bader_charge_e": 0.13}, {"element": "Si", "height_ang": 0.91, "neighbours_ang": "2 Ni at 2.405, 1 Ni at 2.480, 1 Si at 2.554, 2 Si at 2.697, 1 Si at 2.832, 1 Si at 2.861", "bader_charge_e": 0.13}, {"element": "Ni", "height_ang": 2.44, "neighbours_ang": "4 Si at 2.324, 2 Si at 2.402, 2 Si at 2.479", "bader_charge_e": -0.72}], "cell_ang": [[3.809, 0.0, 0.0], [0.0, 3.809, 0.0], [1.427, 1.43, 22.57]], "atoms_ang": ["Si 3.810 1.903 0.604", "Si 1.907 3.806 0.604", "Ni 1.907 1.902 1.989", "Si 1.905 3.808 3.375", "Si 3.812 1.901 3.375", "Ni 3.811 3.806 4.748", "Si 3.811 1.902 6.134", "Si 1.907 3.806 6.134", "Ni 1.906 1.902 7.478", "Si 1.912 3.801 8.906", "Si 3.805 1.907 8.906", "Ni 3.811 3.806 10.189", "Si 1.478 3.283 12.013", "Si 3.284 1.477 12.012", "Ni 3.334 3.331 13.539", "Si 3.335 1.426 14.871", "Si 1.428 3.333 14.871", "Ni 1.429 1.427 16.263", "Si 1.429 3.332 17.626", "Si 3.334 1.427 17.626", "Ni 3.333 3.332 19.011", "Si 3.333 1.428 20.396", "Si 1.430 3.331 20.396", "Ni 1.429 1.427 21.785"]}}, "perfect_crystal_r2SCAN": {"space_group": "Fm-3m (225)", "unstrained_cell_to_which_the_indices_refer": {"a_ang": 5.386, "b_ang": 5.386, "c_ang": 5.386, "alpha": 90.0, "beta": 90.0, "gamma": 90.0}, "bulk_modulus_at_fixed_shape_and_sites_GPa": 162, "stress_xx_yy_zz_GPa_tension_positive": [3.7, 3.7, 5.7], "atoms": [{"element": "Si", "neighbours_ang": "4 Ni at 2.356, 4 Si at 2.693, 2 Si at 2.774", "bader_charge_e": 0.44}, {"element": "Ni", "neighbours_ang": "8 Si at 2.356", "bader_charge_e": -0.87}]}, "run_times": ["r²SCAN relaxation of the perfect crystal, in the DFT code (3 atoms): 17 s on 8 vCPUs (AMD EPYC).", "a search of paths of slip on the learned potential PET-MAD (15 atoms): 38 s on 16 vCPUs (AMD EPYC).", "r²SCAN single points of the perfect crystal, in the DFT code (24 atoms): 412 s on 8 vCPUs (Intel Xeon).", "r²SCAN relaxations and single points along a slip, in the DFT code, 4 runs (24 atoms): 269 to 8,998 s each on 16 vCPUs (AMD EPYC 9755, Intel Xeon, Intel Xeon 6975P-C).", "PBEsol search for the perfect crystal's volume, in the DFT code (3 atoms): 7 s on 8 vCPUs (AMD EPYC).", "PBEsol single points on r²SCAN's structures, in the DFT code (24 atoms): 213 s on 16 vCPUs (Intel Xeon).", "RPBE search for the perfect crystal's volume, in the DFT code (3 atoms): 8 s on 8 vCPUs (AMD EPYC).", "RPBE single points on r²SCAN's structures, in the DFT code (24 atoms): 248 s on 16 vCPUs (Intel Xeon).", "LDA search for the perfect crystal's volume, in the DFT code (3 atoms): 5 s on 8 vCPUs (AMD EPYC).", "LDA single points on r²SCAN's structures, in the DFT code (24 atoms): 357 s on 16 vCPUs (Intel Xeon)."]}